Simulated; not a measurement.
{"reaction": "Ga(CH3)2I + HI → Ga(CH3)I2 + CH4", "what": "Protolysis in the gas: the I of HI takes the place of CH3 on Ga, and that leaves with its H.", "about": "One reaction of two uncharged molecules in the gas. The first is a precursor for atomic layer or chemical vapour deposition, a fragment of one or the product of its earlier exchanges, and the other a co-reactant, etchant, by-product or radical that it may meet. Such reactions run where doses overlap, and are only analogues of those on a surface. The reaction was listed by rule, so the same pair may react faster in another way, and its molecules may never have been made. Each is taken as a monomer, though some, such as BH3 and many of Al's, dimerise. Formulas show which atoms are joined, and no multiple bonds.", "method": {"program": "PySCF 2.15.1, in Gaussian basis sets with density fitting. Elements beyond Kr have scalar-relativistic core potentials, and lighter ones no relativity.", "search": "The learned potential OrbMol-v2 searched each molecule's shapes, conformers and spins. It sought the path from random guesses with the bonds half made, and by drawing the free molecules together, and followed each saddle down on both sides. Isomers of one complex are taken to interconvert freely.", "structures": "The lowest few forms of each molecule and the lowest path's saddles were relaxed in ωB97X-D3(BJ), in def2-TZVP with def2-SVP on C and H. So were that path's intermediates, and the reactants' complex and the deepest one where the potential binds them by over 34 kJ/mol, in one whole spin. That functional also gave the harmonic vibrations (by finite differences), the dipoles, the Mayer bond orders and the Hirshfeld charges, whose free atoms are spherical, spin-restricted Hartree–Fock ones.", "energies": "Single points on those structures in def2-TZVPD, with no counterpoise correction. ωB97M-V is the main method, and each molecule has the spin that is lowest in it. Open shells are unrestricted, and so is a singlet saddle, pair's complex or molecule with a partly filled d shell, where ωB97X-D3(BJ) finds that lower. Those states were tested for stability only in that functional, from which the others start. The d⁰ molecules of Cr, Ru and Os were tested too, unless a doubt says otherwise, but are taken as open shells only where all four functionals prefer that by 8 kJ/mol or more, since exact exchange favours it. Other singlet molecules are restricted and untested. r²SCAN has no exact exchange, and usually puts barriers too low. Spin–orbit coupling is left out, but for the levels of free O, OH and halogen atoms, which are from separate first-order PBE0 runs in our DFT code.", "CCSD(T)": "On restricted Hartree–Fock orbitals with a frozen core, in def2-TZVPP, plus MP2's change on going to def2-QZVPP. It isn't extrapolated to a complete basis. Transition metals' outer s and p shells, and the d shells of Ga to Br and In to I, are correlated in these valence bases with no counterpoise correction, which overbinds their saddles and complexes (by up to 26 kJ/mol, or 39%, in a few tests in MP2).", "thermal_terms": "Ideal gases at 1 bar, of rigid rotors with unscaled harmonic vibrations, each in one conformer. The entropy of modes under about 100 cm⁻¹ is damped by Grimme's formula. All the methods share these terms.", "rates": "Transition-state theory from the free reactants over each saddle, with Eckart's tunnelling. That is in series with their meeting, as hard spheres 5 Å across, and with the products' parting, by detailed balance with such a meeting (or for a single product, with its falling apart at kT/h). They're forward rates, in the limit of high pressure, with any complex in a steady state. An error of 10 kJ/mol changes one eightfold at 300 °C. The shared entropies' error can be tenfold too, and isn't in the spread."}, "known_errors": ["Against measurements on small molecules, ωB97M-V missed three of our five marks. Its reaction enthalpies are off by 7 kJ/mol on average (8%) in 27 cases with no transition metal, which passed, and by 20 (24%) in 14 with one, which missed. Its 16 rates of abstraction are off threefold on average, which passed. Its 12 other rates are off twentyfold, and their changes between like cases by 106%, which missed. The worst are its only two of transition metals: Ti(NMe2)4 with NH3 is ten million times too slow, for no known reason, and Fe(CO)4 with H2, which changes spin, 20,000 times too fast. Its 20 activation energies are off by 7 kJ/mol (42%), which missed. In that order CCSD(T), which lacks that Ti case, is off by 6%, 16%, elevenfold, eightfold and 21%. Four more cases have no calculated rate. Nearly all the rates are of silanes and germanes, and none is of Mo, W, Ru, Rh or Ir, nor of an exchange between centres, a silylation, an addition to an oxo or a transfer of O.", "In 47 random cases with a rate, most of them small, a separate search from other random starts gave one over ten times higher in 1 (2%), by 300,000 times, and over ten times lower in 2.", "DFT refines only the potential's lowest saddle for a stage, unless that fails. "], "molecules": {"Ga(CH3)2I": {"spin": "singlet", "reacting_bonds": ["Ga–C 1.95 Å, order 1.08"], "charges_e": ["Ga +0.47"], "dipole_D": 2.83, "symmetry_number": 2}, "HI": {"spin": "singlet", "reacting_bonds": ["H–I 1.61 Å, order 0.99"], "dipole_D": 0.51, "symmetry_number": 1}, "Ga(CH3)I2": {"spin": "singlet", "reacting_bonds": ["Ga–I 2.46 Å, order 1.13"], "charges_e": ["Ga +0.40"], "dipole_D": 2.18, "symmetry_number": 2}, "CH4": {"spin": "singlet", "reacting_bonds": ["H–C 1.10 Å, order 1.00"], "dipole_D": 0.0, "symmetry_number": 12}}, "reaction_enthalpy_at_298_K_kJ_mol": {"ωB97M-V": -133.1, "PW6B95-D3(BJ)": -142.6, "PBE0-D3(BJ)": -139.0, "r²SCAN-D4": -139.9, "CCSD(T)": -134.9, "range": "9.5 kJ/mol, 7% of their mean size", "signs": "agree"}, "of_which_zero_point_kJ_mol": 11.4, "reaction_entropy_at_298_K_J_mol_K": -8.8, "ωB97M-V_reaction_free_energy_at_1_bar_kJ_mol": {"100 °C": -129.8, "200 °C": -128.7, "300 °C": -127.4, "400 °C": -126.0}, "paths": [{"whole_spin": "singlet", "tries": 192, "path": "The lowest found. A lower one may exist.", "stages": [{"saddle_between": "the reactants' complex and the products' complex, by descents in DFT", "imaginary_mode_cm-1": "957i", "enthalpy_over_the_free_reactants_at_298_K_kJ_mol": {"ωB97M-V": 42.9, "PW6B95-D3(BJ)": 33.0, "PBE0-D3(BJ)": 21.0, "r²SCAN-D4": 17.0, "CCSD(T)": 35.4, "range": "25.9 kJ/mol, 87% of their mean size", "signs": "agree"}, "of_which_zero_point_kJ_mol": 0.8, "entropy_at_298_K_J_mol_K": -143.5, "parting": ["Ga–C 2.08 Å, order 0.77", "H–I 1.80 Å, order 0.60"], "forming": ["Ga–I 2.82 Å, order 0.42", "H–C 1.60 Å, order 0.23"], "other_bonds_between_the_two": ["Ga–H 1.90 Å, order 0.12"], "charge_on_the_first_reactants_atoms_e": 0.0, "structure_Å": "Ga 0.00 0.00 0.00; C 1.94 0.12 -0.09; H 2.38 0.01 0.91; H 2.34 -0.68 -0.74; H 2.24 1.10 -0.51; C -1.06 1.59 0.82; H -2.16 1.63 0.73; H -0.62 2.59 0.70; H -0.86 1.25 1.85; I -1.25 -2.09 0.42; I -0.93 0.90 -2.50; H -1.11 1.34 -0.77"}]}], "rates": {"°C": [100, 200, 300, 400], "log10_rate_constant_cm3_per_molecule_and_s": {"ωB97M-V": [-19.7, -18.3, -17.4, -16.7], "PW6B95-D3(BJ)": [-18.3, -17.2, -16.5, -15.9], "PBE0-D3(BJ)": [-16.6, -15.9, -15.4, -15.0], "r²SCAN-D4": [-16.1, -15.5, -15.0, -14.7], "CCSD(T)": [-18.6, -17.5, -16.7, -16.1], "range": [3.6, 2.8, 2.4, 2.0]}, "ωB97M-V_log10_chance_per_collision": [-10.0, -8.8, -7.9, -7.2], "ωB97M-V_limited_at_300_°C_by": "a saddle", "ωB97M-V_tunnelling_factor_at_the_highest_saddle": [1.9, 1.5, 1.3, 1.2]}, "run_times": ["search over shapes, conformers and spins, with the learned potential OrbMol-v2, 4 runs (2 to 10 atoms): 7 to 19 s each on 4 vCPUs (AMD EPYC, Intel Xeon).", "ωB97X-D3(BJ) relaxations and vibrations, and single points in four functionals, in PySCF, 2 runs (7 to 10 atoms): 193 to 214 s each on 8 vCPUs (AMD EPYC).", "ωB97X-D3(BJ) relaxations and vibrations, and single points in four functionals, in PySCF, 2 runs (2 to 5 atoms): 11 to 15 s each on 4 vCPUs (AMD EPYC).", "search for a reaction's path, with the learned potential OrbMol-v2, 2 runs (12 atoms): 214 to 396 s each on 16 vCPUs (AMD EPYC).", "ωB97X-D3(BJ) saddle search and vibrations, and single points in four functionals, in PySCF (12 atoms): 1,281 s on 8 vCPUs (AMD EPYC).", "CCSD(T) in a triple-zeta basis, and MP2 in that and a quadruple-zeta one, in PySCF, 2 runs (10 to 12 atoms): 614 to 1,885 s each on 16 vCPUs (AMD EPYC).", "CCSD(T) in a triple-zeta basis, and MP2 in that and a quadruple-zeta one, in PySCF, 2 runs (2 to 5 atoms): 5 to 7 s each on 4 vCPUs (AMD EPYC).", "CCSD(T) in a triple-zeta basis, and MP2 in that and a quadruple-zeta one, in PySCF (7 atoms): 454 s on 8 vCPUs (AMD EPYC)."]}